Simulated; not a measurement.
{"series": "The ideal strength of rock-salt crystals in biaxial tension in (1 1 1)", "what_changes": "the crystal", "about": "These values are gathered from the members' own records, and the series may have further members that aren't given here. A pair of members is compared in the methods that have both. The methods disagree on it if two put it in opposite orders, each by more than any stated margin, and it's otherwise too close to tell if one is within that margin. Signs are counted likewise. A percentage is null where the mean size is within the margin. Agreement between methods doesn't show that they're right.", "quantities": [{"quantity": "the peak stress, in GPa", "methods_and_checks": ["The ideal strength is the first peak of the true stress against the engineering strain, along a path that keeps the cell's periodicity and the symmetry that the load leaves. It is an upper bound for a crystal with no defects, and real ones usually fail far below it. Each functional followed its own path in VASP 6.6.1 (a patched build). Values of this sort haven't been checked against measurements."], "members": [{"member": "rock-salt TiN", "note": "In r²SCAN the path becomes unstable at about 8.7% strain and 39.3 GPa, which is 69% of its highest stress, by a soft phonon at q = (0.5, 0.5, 0). Beyond that the crystal would leave this path. It may fail there, or turn into a less symmetric form that carries more, which wasn't followed.", "r2SCAN": 56.9, "PBEsol": 55.2, "RPBE": 49.9}, {"member": "rock-salt ZrN", "note": "In r²SCAN the path becomes unstable at about 11.2% strain and 38.8 GPa, which is 83% of its highest stress, by a soft phonon at q = (0, 0.5, -0.5). Beyond that the crystal would leave this path. It may fail there, or turn into a less symmetric form that carries more, which wasn't followed.", "r2SCAN": 46.8, "PBEsol": 46.1, "RPBE": 42.2}, {"member": "rock-salt NbN", "note": "In r²SCAN this structure is unstable, or nearly so, even with no load: its lowest phonon is 10.63i THz at q = (1, 0, 0), and its stiffness's least eigenvalue 65 GPa. So the values are those of a crystal that may distort only as far as its cell and symmetry allow.", "r2SCAN": 35.1, "PBEsol": 36.2, "RPBE": 33.5}], "agreement": {"margin": 0.2, "all methods": {"on_each_member's_sign": {"agree": 3, "disagree": 0}, "on_each_pair's_order": {"agree": 3, "disagree": 0}}, "PBEsol against r2SCAN": {"on_each_member's_sign": {"agree": 3, "disagree": 0}, "on_each_pair's_order": {"agree": 3, "disagree": 0}, "mean_difference": -0.433, "mean_absolute_difference_as_percent_of_the_mean_size": 2.5, "mean_absolute_difference_in_changes_between_members_as_percent_of_their_mean_size": 12.8}, "RPBE against r2SCAN": {"on_each_member's_sign": {"agree": 3, "disagree": 0}, "on_each_pair's_order": {"agree": 3, "disagree": 0}, "mean_difference": -4.4, "mean_absolute_difference_as_percent_of_the_mean_size": 9.5, "mean_absolute_difference_in_changes_between_members_as_percent_of_their_mean_size": 24.8}}}, {"quantity": "the strain at the peak, in per cent", "methods_and_checks": ["The ideal strength is the first peak of the true stress against the engineering strain, along a path that keeps the cell's periodicity and the symmetry that the load leaves. It is an upper bound for a crystal with no defects, and real ones usually fail far below it. Each functional followed its own path in VASP 6.6.1 (a patched build). Values of this sort haven't been checked against measurements."], "members": [{"member": "rock-salt TiN", "note": "In r²SCAN the path becomes unstable at about 8.7% strain and 39.3 GPa, which is 69% of its highest stress, by a soft phonon at q = (0.5, 0.5, 0). Beyond that the crystal would leave this path. It may fail there, or turn into a less symmetric form that carries more, which wasn't followed.", "r2SCAN": 18.0, "PBEsol": 17.3, "RPBE": 18.0}, {"member": "rock-salt ZrN", "note": "In r²SCAN the path becomes unstable at about 11.2% strain and 38.8 GPa, which is 83% of its highest stress, by a soft phonon at q = (0, 0.5, -0.5). Beyond that the crystal would leave this path. It may fail there, or turn into a less symmetric form that carries more, which wasn't followed.", "r2SCAN": 17.2, "PBEsol": 17.0, "RPBE": 18.0}, {"member": "rock-salt NbN", "note": "In r²SCAN this structure is unstable, or nearly so, even with no load: its lowest phonon is 10.63i THz at q = (1, 0, 0), and its stiffness's least eigenvalue 65 GPa. So the values are those of a crystal that may distort only as far as its cell and symmetry allow.", "r2SCAN": 12.9, "PBEsol": 13.0, "RPBE": 14.0}], "agreement": {"margin": 2.0, "all methods": {"on_each_member's_sign": {"agree": 3, "disagree": 0}, "on_each_pair's_order": {"agree": 2, "disagree": 0, "too_close_to_tell": 1}}, "PBEsol against r2SCAN": {"on_each_member's_sign": {"agree": 3, "disagree": 0}, "on_each_pair's_order": {"agree": 2, "disagree": 0, "too_close_to_tell": 1}, "mean_difference": -0.267, "mean_absolute_difference_as_percent_of_the_mean_size": 2.1, "mean_absolute_difference_in_changes_between_members_as_percent_of_their_mean_size": 15.7}, "RPBE against r2SCAN": {"on_each_member's_sign": {"agree": 3, "disagree": 0}, "on_each_pair's_order": {"agree": 2, "disagree": 0, "too_close_to_tell": 1}, "mean_difference": 0.633, "mean_absolute_difference_as_percent_of_the_mean_size": 4.0, "mean_absolute_difference_in_changes_between_members_as_percent_of_their_mean_size": 21.6}}}]}